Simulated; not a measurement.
{"formula": "La10NiSb5", "space_group": "Pmc2_1", "property": "a calculation that gave no result", "of": {"calculation": "the analysis of the shells"}, "method": {"name": "the analysis of the shells, for the crystal as relaxed in r²SCAN+rVV10", "program": "dft"}, "caution": "The crystal's structure or ground state is in some doubt; see the notes after the results.", "structure": {"cell": {"a": 9.575, "b": 8.357, "c": 12.644}, "sites": [["La", "2a", 0, 0.1021, 0], ["La", "2a", 0, 0.2092, 0.2985], ["La", "2a", 0, 0.3724, 0.6042], ["La", "2b", 0.5, 0.0976, 0.0157], ["La", "2b", 0.5, 0.2645, 0.2957], ["La", "2b", 0.5, 0.416, 0.5758], ["La", "4c", 0.1938, 0.4494, 0.8625], ["La", "4c", 0.2756, 0.058, 0.738], ["Ni", "2a", 0, 0.1746, 0.7853], ["Sb", "2b", 0.5, 0.3326, 0.821], ["Sb", "4c", 0.2419, 0.3257, 0.124], ["Sb", "4c", 0.2554, 0.176, 0.4734]], "relaxed_in": "r²SCAN+rVV10", "starting_structure": "a guess, made by putting other elements into another crystal's structure, and relaxing or resizing it with learned potentials"}, "ground_state": {"method": "r²SCAN+rVV10", "program": "dft", "energy_above_hull_meV_per_atom": 19, "magnetic_order": "ferromagnetic", "kind_of_order_is_decided_in_this_method": false}, "notes_on_the_results": {"notes": ["The DFT code has no result, since this run didn't finish.", "The remaining notes are on the crystal's structure and ground state.", "The magnetic order is undecided, since the lowest states are too close to rank with confidence. DFT often gives a metal weak moments that the real one lacks, so this one's may not be real."]}, "run_times": {"this_calculation": ["r²SCAN+rVV10 single point with density of states, with its SCF unconverged (32 atoms, 60 k-points, 336-point k-mesh for the density of states, spin-polarised): 35 min on 16 vCPUs (Intel Xeon).", "r²SCAN+rVV10 single point with density of states, with its SCF unconverged, 2 runs (32 atoms, 210 k-points, 336-point k-mesh for the density of states, spin-polarised): 67 to 94 min each on 32 vCPUs.", "r²SCAN+rVV10 single point with density of states (32 atoms, 60 k-points, 336-point k-mesh for the density of states, spin-polarised): 68 min on 32 vCPUs (Intel Xeon).", "r²SCAN+rVV10 single point with density of states, out of memory (32 atoms, 210 k-points, 336-point k-mesh for the density of states, spin-polarised): 4 s on 32 vCPUs (Intel Xeon).", "Together these used 132 vCPU-hours."]}}